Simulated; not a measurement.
{"material": "Ia-3d Y₃Al₅O₁₂(110) on P2₁/m TiS₃(001)", "family": "junctions of semiconductors and insulators", "design": {"substrate": "TiS3", "film": "Y3Al5O12", "fit": 1}, "method": "One abrupt interface between two stoichiometric slabs in vacuum, at 0 K, with the film strained to the substrate. Indices are on the axes of each space group's standard setting. Each crystal was relaxed beforehand in r²SCAN+rVV10 in VASP. The learned potential PET-MAD ranked its faces and endings, and with D3 chose the arrangement, and but for magnetic metals and some other magnets set the film's thinning and inner displacements and each slab's far face, which DFT holds as they are. r²SCAN+rVV10 in our DFT code (PAW, 480 eV, dipole correction) relaxed up to 6 Å on each side of the interface, and the same atoms of each slab alone, for up to three pairs of endings. The values are those of the pair with the highest work of separation less the cost of its two cuts, which is the potential's less what the bare slabs gain in DFT. That pair's bare film is then compared, by its shape, with a table, made once beforehand, of the substrates that this library's calculations relaxed for the same cut of its face. Here the most like of them lies clearly above the lowest in a cell that tiles this one, of those with no more paired anions. So the film is also started from that lowest slab, strained to fit, and relaxed and run in the same way as the search's. It ends 0.26 J/m² lower, so the work of separation, the film's bare levels and the dipole are that film's. The field that carries the film's band edges to the interface in the joined cell is still fitted with the search's own film. Band edges are those of the unstrained bulk crystals in HSE06, plus any spin–orbit shift, lined up by the atoms' potentials in each slab's middle, and followed to the interface along any field there. The spin–orbit shifts of Y₃Al₅O₁₂ are from r²SCAN in VASP.", "check_against_measurements": {"summary": "The valence offsets were compared with published measurements on 103 pairs, whatever face was measured, and the conduction offsets on 40, many of them derived from measured gaps. They were 0.91 and 0.93 eV off (root mean square). Half of the valence offsets were within 0.38 eV, but 19 missed by over 1 eV, and the worst by 3.9 eV. Sorted afterwards, those with a face that is said to be made neutral by a partly filled plane, or with a warning of a field, did no better than predicting no change, and those with a gap of over 6 eV were about 1.2 eV off. The work and the dipole are unchecked. About a fifth of the library was added after this comparison: most of its magnets, ordered alloys and semimetals, every crystal of over 24 atoms, and those with Pr, Nd or a noble gas.", "properties": {"valence offset": {"bar": "missed, with a mean error in a change of 0.92 eV, against a bar of 0.35 and 1.76 for predicting no change", "least_change_taken_as_resolved": "0.95 eV"}, "conduction offset": {"bar": "missed, with a mean error in a change of 0.70 eV, against a bar of 0.35 and 1.42 for predicting no change", "least_change_taken_as_resolved": "0.95 eV"}}}, "warnings": ["Only those faces of Y₃Al₅O₁₂ that have small cells were tried, so it may have one of lower energy.", "Nothing tests how far the two crystals would react in time, or whether this interface could be grown. Other faces, endings or oxygen contents can give very different values."], "caution": "Some of these results are doubtful; see the notes after them.", "substrate": {"formula": "TiS3", "space_group": "P2_1/m", "lattice_lengths_A": [4.988, 3.403, 8.81], "face": "(001)", "cells_in_the_ending": 1, "outer_planes_before_relaxing": "S₂, Ti at 1.5 Å, S at 2.4 Å", "on_the_relaxed_bare_face": "each element's outermost atom lies at a depth of 0.0 Å for S and 1.5 Å for Ti", "hse06_gap_eV": 1.09, "r2scan_rvv10_gap_without_spin_orbit_coupling_eV": 0.49, "spin_orbit_coupling_included": false, "bare_ionisation_energy_eV": 5.85, "bare_electron_affinity_eV": 4.76}, "film": {"formula": "Y3Al5O12", "space_group": "Ia-3d", "lattice_lengths_A": [11.98, 11.98, 11.98], "face": "(110)", "cells_in_the_ending": 1, "outer_planes_before_relaxing": "O, YAl at 0.4 Å, O₃ at 1.0 Å, Y₂Al₂O₄ at 1.6 Å (the cut goes through a plane of O₄, and leaves it partly filled, with O)", "on_the_relaxed_bare_face": "each element's outermost atom lies at a depth of 0.0 Å for O, 0.6 Å for Y and 0.7 Å for Al", "note": "The lattice lengths are the unstrained crystal's, and the bare levels the strained film's.", "hse06_gap_eV": 6.25, "r2scan_rvv10_gap_without_spin_orbit_coupling_eV": 5.06, "spin_orbit_coupling_included": true, "bare_ionisation_energy_eV": 7.45, "bare_electron_affinity_eV": 1.21}, "fit": "1 cell of Y₃Al₅O₁₂(110) on 6 of TiS₃(001), with [1-11] along [010], in 101.8 Å² and 344 atoms; the film is strained by +2.0% and −1.6% in the plane and +0.0% along its normal", "values": {"valence_offset_eV": null, "conduction_offset_eV": null, "work_of_separation_J_per_m2": null, "shortest_distance_across_A": 2.58, "interface_dipole_eV": null, "alignment": null}, "standard_errors": {}, "definitions": {"valence_offset_eV": "The film's valence edge less the substrate's.", "conduction_offset_eV": "The film's conduction edge less the substrate's.", "work_of_separation_J_per_m2": "The energy to part the interface into two relaxed slabs, with the film still strained.", "shortest_distance_across_A": "The shortest distance between an atom of the substrate and one of the film.", "interface_dipole_eV": "How far joining raises the film's levels against the substrate's, from where a common vacuum level puts them."}, "search": ["TiS₃ ends, before relaxing and in one cell of its face, in S₂, Ti at 1.5 Å, S at 2.4 Å", "Y₃Al₅O₁₂ ends, before relaxing and in one cell of its face, in O, YAl at 0.4 Å, O₃ at 1.0 Å, Y₂Al₂O₄ at 1.6 Å (the cut goes through a plane of O₄, and leaves it partly filled, with O)"], "other_endings": [], "bonding": "shortest distance across 2.58 Å (Al–S, the film's atom first); contacts within 1.17 times their covalent radii and 0.7 Å of both atoms' shortest: Al–S 1.0 per nm² at 2.58 Å, Y–S 5.9 per nm² at 2.88–3.45 Å", "structure": {"cell_A": [[-10.209, 0.0, 0.0], [-3.403, -9.976, 0.0], [0.0, 0.0, 60.48]], "symbols": "S S Ti S S Ti S S S S Ti S S Ti S S S S Ti S S Ti S S S S Ti S S Ti S S S S Ti S S Ti S S S S Ti S S Ti S S S S Ti S S Ti S S S S Ti S S Ti S S S S Ti S S Ti S S S S Ti S S Ti S S S S Ti S S Ti S S S S Ti S S Ti S S S S Ti S S Ti S S S S Ti S S Ti S S S S Ti S S Ti S S S S Ti S S Ti S S S S Ti S S Ti S S S S Ti S S Ti S S O Y Al O O O Y Y Al Al O O O O O O O O Al Al Al Al O O O O O O O O Y Y Al Al O O O O Y Y Al Al O O O O Y Y Al Al O O O O O O O O Al Al Al Al O O O O O O O O Y Y Al Al O O O O Y Y Al Al O O O O Y Y Al Al O O O O O O O O Al Al Al Al O O O O O O O O Y Y Al Al O O O O Y Y Al Al O O O O Y Y Al Al O O O O O O O O Al Al Al Al O O O O O O O O Y Y Al Al O O O O Y Y Al Al O O O O Y Y Al Al O O O O O O O O Al Al Al Al O O O O O O O O Y Y Al Al O O O Y Al O", "substrate_atoms": 144, "positions_from_the_learned_potential_A": [[-9.35, -0.11, 7.07], [-9.36, -3.07, 7.08], [-7.66, -4.08, 8.57], [-7.66, -1.59, 9.47], [-9.36, -4.09, 10.34], [-9.36, -1.59, 11.23], [-7.66, -2.62, 12.72], [-7.66, -0.59, 12.75], [-9.36, -3.96, 15.78], [-9.36, -1.93, 15.81], [-7.66, -2.95, 17.3], [-7.66, -0.46, 18.2], [-9.36, -2.95, 19.07], [-9.36, -0.46, 19.97], [-7.66, -1.48, 21.46], [-7.66, -4.44, 21.49], [-9.36, -2.82, 24.52], [-9.36, -0.79, 24.55], [-7.66, -1.82, 26.04], [-7.61, -4.29, 26.91], [-9.34, -1.78, 27.8], [-9.27, -4.36, 28.63], [-7.78, -0.28, 30.11], [-7.71, -3.33, 30.36], [-5.95, -0.11, 7.07], [-5.96, -3.07, 7.08], [-4.25, -4.08, 8.57], [-4.25, -1.59, 9.47], [-5.95, -4.09, 10.34], [-5.96, -1.59, 11.23], [-4.25, -2.62, 12.72], [-4.25, -0.59, 12.75], [-5.96, -3.96, 15.78], [-5.96, -1.93, 15.81], [-4.25, -2.95, 17.3], [-4.25, -0.46, 18.2], [-5.96, -2.95, 19.07], [-5.96, -0.46, 19.97], [-4.25, -1.48, 21.46], [-4.25, -4.44, 21.49], [-5.96, -2.82, 24.52], [-5.96, -0.79, 24.55], [-4.25, -1.82, 26.04], [-4.27, -4.33, 26.9], [-5.96, -1.81, 27.83], [-5.94, -4.3, 28.71], [-4.31, -0.32, 30.21], [-4.23, -3.3, 30.11], [-9.35, -5.1, 7.07], [-9.36, -8.06, 7.08], [-7.66, -9.07, 8.57], [-7.66, -6.58, 9.47], [-9.36, -9.08, 10.34], [-9.36, -6.58, 11.23], [-7.66, -7.61, 12.72], [-7.66, -5.58, 12.75], [-9.36, -8.95, 15.78], [-9.36, -6.92, 15.81], [-7.66, -7.94, 17.3], [-7.66, -5.44, 18.2], [-9.36, -7.94, 19.07], [-9.36, -5.44, 19.97], [-7.66, -6.47, 21.46], [-7.66, -9.43, 21.49], [-9.36, -7.81, 24.52], [-9.36, -5.78, 24.55], [-7.66, -6.8, 26.04], [-7.74, -9.31, 26.9], [-9.35, -6.81, 27.83], [-9.35, -9.24, 28.82], [-7.6, -5.37, 30.16], [-7.44, -8.29, 30.28], [-2.55, -0.11, 7.07], [-2.56, -3.07, 7.08], [-11.06, -4.08, 8.57], [-0.85, -1.59, 9.47], [-2.55, -4.09, 10.34], [-2.55, -1.59, 11.23], [-11.06, -2.62, 12.72], [-0.85, -0.59, 12.75], [-2.55, -3.96, 15.78], [-2.55, -1.93, 15.81], [-11.06, -2.95, 17.3], [-0.85, -0.46, 18.2], [-2.55, -2.95, 19.07], [-2.55, -0.46, 19.97], [-0.85, -1.48, 21.46], [-11.06, -4.44, 21.49], [-2.55, -2.82, 24.52], [-2.55, -0.79, 24.55], [-0.85, -1.82, 26.04], [-11.04, -4.35, 26.9], [-2.56, -1.81, 27.78], [-2.6, -4.34, 28.62], [-1.1, -0.16, 30.17], [-10.97, -3.23, 29.8], [-5.95, -5.1, 7.07], [-5.96, -8.06, 7.08], [-4.25, -9.07, 8.57], [-4.25, -6.58, 9.47], [-5.95, -9.08, 10.34], [-5.96, -6.58, 11.23], [-4.25, -7.61, 12.72], [-4.25, -5.58, 12.75], [-5.96, -8.95, 15.78], [-5.96, -6.92, 15.81], [-4.25, -7.94, 17.3], [-4.25, -5.44, 18.2], [-5.96, -7.94, 19.07], [-5.96, -5.44, 19.97], [-4.25, -6.47, 21.46], [-4.25, -9.43, 21.49], [-5.96, -7.81, 24.52], [-5.96, -5.78, 24.55], [-4.25, -6.8, 26.04], [-4.27, -9.29, 26.92], [-5.95, -6.82, 27.81], [-6.11, -9.25, 28.58], [-4.24, -5.34, 30.14], [-3.78, -8.25, 30.57], [-2.55, -5.1, 7.07], [-12.77, -8.06, 7.08], [-11.06, -9.07, 8.57], [-11.06, -6.58, 9.47], [-12.76, -9.08, 10.34], [-2.55, -6.58, 11.23], [-11.06, -7.61, 12.72], [-11.06, -5.58, 12.75], [-12.76, -8.95, 15.78], [-2.55, -6.92, 15.81], [-11.06, -7.94, 17.3], [-11.06, -5.44, 18.2], [-12.76, -7.94, 19.07], [-2.55, -5.44, 19.97], [-11.06, -6.47, 21.46], [-11.06, -9.43, 21.49], [-12.76, -7.81, 24.52], [-2.55, -5.78, 24.55], [-11.06, -6.8, 26.04], [-11.04, -9.26, 26.98], [-2.54, -6.82, 27.83], [-12.82, -9.22, 28.64], [-11.02, -5.24, 30.27], [-10.61, -8.42, 30.84], [-3.7, -7.4, 53.41], [-5.02, -3.29, 53.07], [-3.13, -6.03, 52.6], [-1.93, -4.83, 53.07], [-6.49, -6.91, 52.68], [-7.26, -9.61, 52.75], [-5.16, -8.73, 52.57], [-8.4, -7.73, 52.24], [-8.61, -4.14, 52.02], [-1.58, -3.23, 52.31], [-10.64, -1.92, 52.44], [-9.54, -5.52, 52.26], [-5.7, -1.72, 51.98], [-4.48, -5.03, 51.98], [-6.89, -4.18, 52.13], [-3.23, -2.53, 52.04], [-10.51, -7.71, 51.38], [-3.32, -9.37, 51.35], [-9.64, -1.1, 51.12], [-4.2, -0.77, 51.35], [-5.98, -5.93, 51.23], [-10.95, -5.93, 51.16], [-11.5, -4.09, 50.75], [-8.89, -2.88, 50.89], [-5.11, -7.5, 50.56], [-8.55, -9.29, 50.51], [-2.69, -0.28, 50.37], [-7.56, -6.54, 50.36], [-7.87, -0.53, 50.31], [-2.52, -6.47, 50.79], [-6.77, -2.69, 50.21], [-3.45, -3.87, 50.08], [-3.43, -7.98, 50.3], [-10.27, -9.02, 50.24], [-5.56, -4.79, 49.7], [-4.67, -2.01, 49.66], [-10.24, -5.82, 49.44], [-10.29, -1.24, 49.42], [-6.81, -8.44, 49.15], [-10.24, -3.48, 48.97], [-8.53, -5.94, 49.03], [-1.78, -0.97, 49.07], [-8.15, -4.28, 48.61], [-2.15, -2.63, 48.58], [-10.55, -8.55, 48.51], [-3.11, -8.31, 48.58], [-11.92, -6.61, 48.04], [-8.52, -0.35, 48.07], [-5.11, -1.55, 48.03], [-5.14, -5.34, 48.07], [-3.41, -4.9, 48.04], [-6.81, -2.03, 48.0], [-5.42, -9.75, 47.8], [-8.23, -7.14, 47.8], [-8.23, -9.83, 47.66], [-5.42, -7.05, 47.66], [-9.25, -2.37, 47.14], [-11.2, -4.54, 47.14], [-2.57, -3.46, 46.97], [-4.27, -8.44, 46.97], [-7.68, -3.46, 46.97], [-9.38, -8.44, 46.97], [-6.1, -4.54, 46.8], [-4.15, -2.37, 46.8], [-10.52, -7.05, 46.28], [-13.33, -9.83, 46.28], [-3.13, -7.14, 46.14], [-10.52, -9.75, 46.14], [-1.71, -2.06, 45.96], [-8.54, -4.85, 45.96], [-3.42, -0.35, 45.91], [-6.83, -6.57, 45.91], [-10.23, -5.34, 45.91], [-10.22, -1.57, 45.91], [-8.22, -8.36, 45.45], [-5.43, -8.53, 45.45], [-7.22, -2.64, 45.29], [-3.03, -4.27, 45.29], [-11.93, -8.44, 44.85], [-5.12, -3.45, 44.85], [-6.83, -0.96, 44.86], [-3.41, -5.94, 44.86], [-5.13, -1.16, 44.43], [-5.11, -5.75, 44.43], [-9.83, -2.05, 44.26], [-10.63, -4.86, 44.26], [-8.53, -4.08, 43.79], [-1.72, -2.84, 43.79], [-5.13, -9.06, 43.79], [-8.52, -7.83, 43.79], [-7.56, -6.35, 43.73], [-2.69, -0.56, 43.73], [-2.44, -6.65, 43.57], [-7.81, -0.26, 43.57], [-3.44, -9.35, 43.41], [-10.21, -7.53, 43.41], [-3.81, -2.84, 42.89], [-6.44, -4.07, 42.89], [-5.97, -5.95, 42.73], [-11.08, -5.95, 42.73], [-9.38, -0.96, 42.74], [-4.27, -0.96, 42.73], [-8.14, -9.06, 42.58], [-5.51, -7.83, 42.58], [-8.5, -2.55, 42.06], [-1.74, -4.36, 42.06], [-9.51, -5.25, 41.9], [-0.74, -1.66, 41.9], [-4.39, -5.55, 41.74], [-5.85, -1.36, 41.74], [-3.42, -7.82, 41.68], [-10.23, -9.06, 41.68], [-6.81, -2.84, 41.68], [-3.43, -4.07, 41.68], [-12.33, -9.85, 41.21], [-11.53, -7.03, 41.21], [-3.41, -0.77, 41.04], [-6.84, -6.15, 41.04], [-10.23, -3.45, 40.62], [-6.82, -8.44, 40.62], [-1.71, -0.96, 40.61], [-8.53, -5.95, 40.61], [-4.73, -9.25, 40.18], [-8.92, -7.63, 40.18], [-3.72, -3.54, 40.02], [-6.52, -3.37, 40.02], [-5.13, -1.58, 39.56], [-5.12, -5.33, 39.56], [-11.93, -6.56, 39.56], [-8.53, -0.35, 39.56], [-10.24, -9.84, 39.51], [-3.41, -7.05, 39.51], [-8.82, -4.76, 39.33], [-1.42, -2.15, 39.33], [-11.63, -4.85, 39.19], [-8.82, -2.06, 39.19], [-5.85, -7.36, 38.67], [-7.8, -9.52, 38.67], [-9.38, -8.44, 38.5], [-7.67, -3.45, 38.5], [-4.27, -8.44, 38.5], [-2.57, -3.45, 38.5], [-12.9, -9.52, 38.33], [-10.96, -7.36, 38.33], [-3.7, -2.04, 37.84], [-6.54, -4.86, 37.86], [-6.53, -2.15, 37.71], [-3.73, -4.76, 37.72], [-8.53, -7.03, 37.47], [-5.11, -9.83, 37.48], [-10.19, -5.34, 37.45], [-10.24, -1.56, 37.4], [-3.41, -0.32, 37.4], [-6.83, -6.57, 37.42], [-1.41, -3.38, 37.01], [-8.83, -3.56, 36.98], [-3.81, -7.65, 36.84], [-9.9, -9.26, 36.88], [-5.08, -3.42, 36.38], [-11.93, -8.47, 36.42], [-3.5, -5.96, 36.44], [-6.82, -0.95, 36.43], [-12.0, -6.19, 36.05], [-8.52, -0.75, 35.94], [-6.36, -7.01, 35.8], [-7.2, -9.8, 35.77], [-5.18, -8.94, 35.21], [-8.41, -7.65, 35.04], [-8.48, -4.13, 35.31], [-1.72, -2.86, 35.35], [-0.7, -1.42, 35.24], [-9.6, -5.52, 35.26], [-5.81, -1.61, 35.17], [-4.34, -5.2, 35.12], [-6.76, -4.23, 35.08], [-3.38, -2.55, 34.99], [-10.67, -7.76, 34.31], [-13.21, -9.01, 34.3], [-9.33, -0.94, 34.21], [-4.27, -0.85, 34.21], [-6.02, -5.83, 34.12], [-11.23, -5.98, 34.46], [-11.5, -4.16, 34.19], [-8.85, -2.91, 34.08], [-4.98, -7.32, 33.6], [-8.65, -9.36, 33.62], [-2.68, -0.15, 33.48], [-7.67, -6.32, 33.6], [-7.78, -0.63, 33.26], [-2.29, -6.24, 33.13], [-6.62, -2.7, 33.31], [-3.57, -4.0, 33.2], [-3.34, -7.6, 33.28], [-10.3, -9.15, 33.27], [-5.58, -4.61, 32.81], [-4.69, -2.0, 32.85], [-10.26, -1.28, 32.65], [-10.27, -3.44, 32.52], [-1.77, -1.09, 32.42], [-2.1, -2.75, 32.07]], "relaxed_positions_A": [[-9.35, -0.11, 7.07], [-9.36, -3.07, 7.08], [-7.66, -4.08, 8.57], [-7.66, -1.59, 9.47], [-9.36, -4.09, 10.34], [-9.36, -1.59, 11.23], [-7.66, -2.62, 12.72], [-7.66, -0.59, 12.75], [-9.36, -3.96, 15.78], [-9.36, -1.93, 15.81], [-7.66, -2.95, 17.3], [-7.66, -0.46, 18.2], [-9.36, -2.95, 19.07], [-9.36, -0.46, 19.97], [-7.66, -1.48, 21.46], [-7.66, -4.44, 21.49], [-9.36, -2.82, 24.52], [-9.36, -0.79, 24.55], [-7.66, -1.82, 26.04], [-7.62, -4.29, 26.91], [-9.34, -1.81, 27.8], [-9.29, -4.37, 28.63], [-7.73, -0.39, 30.14], [-7.72, -3.36, 30.4], [-5.95, -0.11, 7.07], [-5.96, -3.07, 7.08], [-4.25, -4.08, 8.57], [-4.25, -1.59, 9.47], [-5.95, -4.09, 10.34], [-5.96, -1.59, 11.23], [-4.25, -2.62, 12.72], [-4.25, -0.59, 12.75], [-5.96, -3.96, 15.78], [-5.96, -1.93, 15.81], [-4.25, -2.95, 17.3], [-4.25, -0.46, 18.2], [-5.96, -2.95, 19.07], [-5.96, -0.46, 19.97], [-4.25, -1.48, 21.46], [-4.25, -4.44, 21.49], [-5.96, -2.82, 24.52], [-5.96, -0.79, 24.55], [-4.25, -1.82, 26.04], [-4.26, -4.32, 26.9], [-5.96, -1.82, 27.82], [-5.92, -4.31, 28.7], [-4.32, -0.35, 30.22], [-4.23, -3.29, 30.11], [-9.35, -5.1, 7.07], [-9.36, -8.06, 7.08], [-7.66, -9.07, 8.57], [-7.66, -6.58, 9.47], [-9.36, -9.08, 10.34], [-9.36, -6.58, 11.23], [-7.66, -7.61, 12.72], [-7.66, -5.58, 12.75], [-9.36, -8.95, 15.78], [-9.36, -6.92, 15.81], [-7.66, -7.94, 17.3], [-7.66, -5.44, 18.2], [-9.36, -7.94, 19.07], [-9.36, -5.44, 19.97], [-7.66, -6.47, 21.46], [-7.66, -9.43, 21.49], [-9.36, -7.81, 24.52], [-9.36, -5.78, 24.55], [-7.66, -6.8, 26.04], [-7.68, -9.29, 26.93], [-9.36, -6.82, 27.82], [-9.36, -9.3, 28.75], [-7.58, -5.39, 30.14], [-7.63, -8.29, 30.3], [-2.55, -0.11, 7.07], [-2.56, -3.07, 7.08], [-11.06, -4.08, 8.57], [-0.85, -1.59, 9.47], [-2.55, -4.09, 10.34], [-2.55, -1.59, 11.23], [-11.06, -2.62, 12.72], [-0.85, -0.59, 12.75], [-2.55, -3.96, 15.78], [-2.55, -1.93, 15.81], [-11.06, -2.95, 17.3], [-0.85, -0.46, 18.2], [-2.55, -2.95, 19.07], [-2.55, -0.46, 19.97], [-0.85, -1.48, 21.46], [-11.06, -4.44, 21.49], [-2.55, -2.82, 24.52], [-2.55, -0.79, 24.55], [-0.85, -1.82, 26.04], [-11.04, -4.35, 26.9], [-2.57, -1.81, 27.79], [-2.58, -4.34, 28.63], [-1.04, -0.32, 30.19], [-10.98, -3.24, 29.84], [-5.95, -5.1, 7.07], [-5.96, -8.06, 7.08], [-4.25, -9.07, 8.57], [-4.25, -6.58, 9.47], [-5.95, -9.08, 10.34], [-5.96, -6.58, 11.23], [-4.25, -7.61, 12.72], [-4.25, -5.58, 12.75], [-5.96, -8.95, 15.78], [-5.96, -6.92, 15.81], [-4.25, -7.94, 17.3], [-4.25, -5.44, 18.2], [-5.96, -7.94, 19.07], [-5.96, -5.44, 19.97], [-4.25, -6.47, 21.46], [-4.25, -9.43, 21.49], [-5.96, -7.81, 24.52], [-5.96, -5.78, 24.55], [-4.25, -6.8, 26.04], [-4.26, -9.3, 26.96], [-5.96, -6.8, 27.81], [-6.03, -9.24, 28.7], [-4.23, -5.32, 30.18], [-4.19, -8.27, 30.28], [-2.55, -5.1, 7.07], [-12.77, -8.06, 7.08], [-11.06, -9.07, 8.57], [-11.06, -6.58, 9.47], [-12.76, -9.08, 10.34], [-2.55, -6.58, 11.23], [-11.06, -7.61, 12.72], [-11.06, -5.58, 12.75], [-12.76, -8.95, 15.78], [-2.55, -6.92, 15.81], [-11.06, -7.94, 17.3], [-11.06, -5.44, 18.2], [-12.76, -7.94, 19.07], [-2.55, -5.44, 19.97], [-11.06, -6.47, 21.46], [-11.06, -9.43, 21.49], [-12.76, -7.81, 24.52], [-2.55, -5.78, 24.55], [-11.06, -6.8, 26.04], [-11.06, -9.28, 26.95], [-2.54, -6.81, 27.82], [-12.76, -9.29, 28.71], [-11.01, -5.24, 30.32], [-11.02, -8.34, 30.34], [-3.7, -7.38, 53.5], [-5.02, -3.26, 53.17], [-3.13, -6.01, 52.7], [-1.92, -4.81, 53.17], [-6.48, -6.88, 52.78], [-7.25, -9.58, 52.85], [-5.16, -8.71, 52.67], [-8.39, -7.7, 52.34], [-8.61, -4.12, 52.12], [-1.58, -3.21, 52.41], [-10.64, -1.89, 52.54], [-9.54, -5.49, 52.36], [-5.69, -1.69, 52.08], [-4.47, -5.0, 52.07], [-6.89, -4.16, 52.23], [-3.23, -2.51, 52.14], [-10.51, -7.69, 51.48], [-3.32, -9.34, 51.45], [-9.64, -1.08, 51.22], [-4.2, -0.75, 51.45], [-5.98, -5.9, 51.33], [-10.95, -5.9, 51.26], [-11.5, -4.06, 50.85], [-8.89, -2.85, 50.99], [-5.11, -7.47, 50.66], [-8.54, -9.26, 50.61], [-2.69, -0.25, 50.47], [-7.56, -6.51, 50.46], [-7.87, -0.51, 50.4], [-2.52, -6.44, 50.88], [-6.77, -2.66, 50.3], [-3.45, -3.84, 50.18], [-3.43, -7.95, 50.4], [-10.27, -9.0, 50.34], [-5.56, -4.77, 49.8], [-4.66, -1.99, 49.76], [-10.24, -5.8, 49.54], [-10.29, -1.22, 49.52], [-6.8, -8.41, 49.24], [-10.24, -3.45, 49.07], [-8.52, -5.91, 49.13], [-1.78, -0.95, 49.17], [-8.15, -4.25, 48.7], [-2.15, -2.6, 48.68], [-10.54, -8.53, 48.61], [-3.1, -8.28, 48.68], [-11.92, -6.59, 48.13], [-8.52, -0.32, 48.17], [-5.11, -1.53, 48.13], [-5.14, -5.31, 48.17], [-3.41, -4.88, 48.14], [-6.81, -2.01, 48.1], [-5.41, -9.72, 47.9], [-8.23, -7.11, 47.9], [-8.23, -9.81, 47.76], [-5.42, -7.03, 47.76], [-9.25, -2.35, 47.24], [-11.2, -4.51, 47.24], [-2.57, -3.43, 47.07], [-4.27, -8.42, 47.07], [-7.67, -3.43, 47.07], [-9.37, -8.42, 47.07], [-6.09, -4.51, 46.9], [-4.15, -2.35, 46.9], [-10.52, -7.03, 46.38], [-13.33, -9.81, 46.37], [-3.12, -7.12, 46.24], [-10.52, -9.72, 46.24], [-1.71, -2.04, 46.06], [-8.53, -4.82, 46.06], [-3.42, -0.32, 46.01], [-6.82, -6.54, 46.01], [-10.23, -5.32, 46.01], [-10.22, -1.55, 46.01], [-8.22, -8.33, 45.55], [-5.42, -8.51, 45.55], [-7.21, -2.62, 45.39], [-3.03, -4.24, 45.39], [-11.93, -8.42, 44.95], [-5.12, -3.43, 44.95], [-6.83, -0.94, 44.96], [-3.41, -5.92, 44.96], [-5.13, -1.13, 44.53], [-5.11, -5.73, 44.53], [-9.82, -2.02, 44.36], [-10.62, -4.84, 44.36], [-8.53, -4.05, 43.89], [-1.71, -2.81, 43.89], [-5.13, -9.03, 43.89], [-8.51, -7.8, 43.89], [-7.55, -6.33, 43.83], [-2.69, -0.53, 43.83], [-2.44, -6.62, 43.67], [-7.8, -0.24, 43.67], [-3.44, -9.33, 43.51], [-10.2, -7.51, 43.51], [-3.81, -2.81, 42.99], [-6.43, -4.05, 42.99], [-5.97, -5.92, 42.83], [-11.08, -5.92, 42.83], [-9.37, -0.94, 42.83], [-4.27, -0.94, 42.83], [-8.13, -9.03, 42.67], [-5.51, -7.8, 42.68], [-8.5, -2.52, 42.16], [-1.74, -4.34, 42.16], [-9.5, -5.23, 42.0], [-0.74, -1.63, 42.0], [-4.39, -5.52, 41.84], [-5.85, -1.34, 41.84], [-3.41, -7.8, 41.78], [-10.23, -9.04, 41.78], [-6.81, -2.82, 41.78], [-3.43, -4.05, 41.78], [-12.33, -9.83, 41.31], [-11.53, -7.01, 41.31], [-3.41, -0.74, 41.14], [-6.83, -6.12, 41.14], [-10.22, -3.43, 40.72], [-6.82, -8.42, 40.72], [-1.71, -0.93, 40.71], [-8.53, -5.93, 40.71], [-4.73, -9.23, 40.28], [-8.92, -7.61, 40.28], [-3.72, -3.52, 40.12], [-6.52, -3.34, 40.12], [-5.12, -1.55, 39.66], [-5.12, -5.31, 39.66], [-11.92, -6.53, 39.66], [-8.52, -0.33, 39.66], [-10.23, -9.81, 39.61], [-3.41, -7.03, 39.6], [-8.82, -4.73, 39.43], [-1.42, -2.13, 39.43], [-11.63, -4.82, 39.29], [-8.82, -2.04, 39.29], [-5.85, -7.34, 38.77], [-7.79, -9.5, 38.77], [-9.37, -8.42, 38.6], [-7.67, -3.43, 38.6], [-4.27, -8.42, 38.6], [-2.57, -3.43, 38.6], [-12.9, -9.5, 38.43], [-10.95, -7.34, 38.43], [-3.7, -2.02, 37.9], [-6.54, -4.83, 37.92], [-6.53, -2.13, 37.78], [-3.73, -4.73, 37.8], [-8.52, -7.01, 37.54], [-5.12, -9.81, 37.55], [-10.18, -5.31, 37.57], [-10.25, -1.54, 37.53], [-3.42, -0.3, 37.51], [-6.82, -6.55, 37.52], [-1.41, -3.36, 37.1], [-8.83, -3.52, 37.06], [-3.82, -7.62, 36.92], [-9.87, -9.24, 36.95], [-5.1, -3.41, 36.48], [-11.93, -8.44, 36.58], [-3.5, -5.93, 36.54], [-6.82, -0.93, 36.53], [-11.99, -6.15, 36.16], [-8.5, -0.71, 36.01], [-6.36, -6.98, 35.88], [-7.22, -9.78, 35.86], [-5.19, -8.94, 35.32], [-8.4, -7.66, 35.19], [-8.48, -4.08, 35.42], [-1.72, -2.83, 35.46], [-0.71, -1.38, 35.33], [-9.56, -5.5, 35.32], [-5.84, -1.58, 35.24], [-4.33, -5.19, 35.19], [-6.77, -4.24, 35.13], [-3.38, -2.52, 35.07], [-10.69, -7.75, 34.47], [-13.2, -8.99, 34.4], [-9.36, -0.93, 34.32], [-4.27, -0.85, 34.3], [-6.0, -5.82, 34.21], [-11.21, -5.95, 34.58], [-11.5, -4.12, 34.29], [-8.85, -2.89, 34.16], [-4.97, -7.31, 33.67], [-8.66, -9.34, 33.71], [-2.69, -0.14, 33.55], [-7.64, -6.36, 33.64], [-7.83, -0.62, 33.28], [-2.23, -6.22, 33.22], [-6.61, -2.7, 33.37], [-3.57, -3.98, 33.29], [-3.3, -7.52, 33.52], [-10.33, -9.21, 33.6], [-5.57, -4.6, 32.87], [-4.68, -2.0, 32.92], [-10.3, -1.27, 32.75], [-10.27, -3.43, 32.62], [-1.8, -1.12, 32.52], [-2.09, -2.77, 32.11]], "largest_force_eV_per_A": 0.07}, "notes_on_the_results": {"warnings": ["Y₃Al₅O₁₂'s bare levels, and so the dipole, are those of its partly filled plane, and may be far from a real surface's. So may the line-up, where the crystals hardly bond.", "The joined cell has next to no gap in r²SCAN, so the offsets depend on how the states there are filled.", "Alone, the slab of Y₃Al₅O₁₂ has rearranged, moving an atom of O by 2.7 Å. Its bare levels are that slab's, and the work is measured against it.", "The joined cell is the search's own, and wasn't started again from the lower bare film, so it may not be the lowest. A lower one would have a higher work, and could have another line-up and dipole.", "The comparison with measurements had each search's own bare slabs and joined cell, so it doesn't test a work that is found this way."], "why_null": "Values of valence_offset_eV, conduction_offset_eV, work_of_separation_J_per_m2, interface_dipole_eV and alignment that aren't known to be sound are left out."}, "run_times": ["structure search with the learned potential PET-MAD and D3 (344 atoms): 1,586 s on 16 vCPUs (AMD EPYC).", "r²SCAN+rVV10 potentials and edges of a bulk crystal in our DFT code, 2 runs (8 to 80 atoms): 4 to 13 s each on 16 vCPUs (AMD EPYC).", "HSE06 band edges of a bulk crystal in our DFT code (8 atoms): 6 s on 16 vCPUs (AMD EPYC).", "HSE06 band edges of a bulk crystal in our DFT code (80 atoms): 28 s on 60 vCPUs (AMD EPYC).", "r²SCAN+rVV10 relaxation of a slab in our DFT code, 3 runs (144 to 344 atoms): 150 to 2,080 s each on 16 vCPUs (Intel Xeon).", "r²SCAN+rVV10 single point of a slab in our DFT code, 3 runs (144 to 344 atoms): 51 to 718 s each on 16 vCPUs (AMD EPYC, Intel Xeon).", "r²SCAN+rVV10 relaxation of the film that starts from the table's slab in our DFT code (200 atoms): 1,002 s on 16 vCPUs (Intel Xeon).", "r²SCAN+rVV10 single point of the film that starts from the table's slab in our DFT code (200 atoms): 167 s on 16 vCPUs (Intel Xeon).", "HSE06 band edges of TiS₃, at listed points and over the zone, in our DFT code (8 atoms): 8 s on 16 vCPUs (AMD EPYC).", "HSE06 band edges of Y₃Al₅O₁₂, at listed points and over the zone, in our DFT code (80 atoms): 61 s on 16 vCPUs (AMD EPYC)."]}